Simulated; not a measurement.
{"formula": "Y2AgGe3", "space_group": "Fmmm", "property": "plasma frequency and Fermi velocity", "method": {"name": "r²SCAN", "program": "The DFT code and BoltzTraP2 26.3.1", "known_error": "In our tests on 28 metals, its plasma frequencies missed the measured ones by 13% in the median and were mostly too high, most of all in the magnets Fe and FeSn, at 1.7 and 2.6 times the measured."}, "notes": ["BoltzTraP2 interpolated the bands from 381 irreducible k-points. The sums over the Fermi surface are at 300 K, without spin–orbit coupling. The plasma frequency is Drude's, unscreened. All electrons are taken to have one mean free path λ, which isn't calculated. Correlations that make electrons heavier are left out."], "structure": {"cell": {"a": 8.109, "b": 8.506, "c": 14.679}, "sites": [["Y", "8f", 0.25, 0.25, 0.25], ["Y", "8g", 0.242, 0, 0], ["Ag", "8i", 0, 0, 0.3338], ["Ge", "8i", 0, 0, 0.1656], ["Ge", "16m", 0, 0.2489, 0.4172]], "relaxed_in": "r²SCAN", "starting_structure": "a guess, made by putting other elements into a known structure and scaling its cell"}, "values": {"plasma_frequency_eV": 2.77, "rms_fermi_velocity_1e5_m_per_s": 4.93, "resistivity_times_mean_free_path_1e-16_ohm_m2": 34.0, "lowest_plasma_frequency_eV": 2.57, "highest_plasma_frequency_eV": 3.09, "resistivity_times_mean_free_path_along_best_axis_1e-16_ohm_m2": 29.2, "resistivity_times_mean_free_path_along_worst_axis_1e-16_ohm_m2": 39.5}, "ground_state": {"method": "r²SCAN", "program": "dft", "energy_above_hull_meV_per_atom": 86, "magnetic_order": "none"}, "notes_on_the_results": {"notes": ["The plasma frequency is 3.09 eV along b, 2.62 along c and 2.57 along a, with a root mean square of 2.77. On their own k-mesh, these sums have 0.25 states per eV and atom at the Fermi level.", "The resistivity times λ is 29.2 × 10⁻¹⁶ Ω m² along b, 35.0 along a and 39.5 along c, with a harmonic mean of 34.0."]}, "run_times": {"this_property": ["r²SCAN single point with band energies, 5 runs (12 atoms, 192 k-points): from 10 s (bands at 62 k-points) to 24 s (bands at 320 k-points) on 16 vCPUs (AMD EPYC), summing to 94 s.", "BoltzTraP2, band interpolation and Boltzmann transport, 3 runs (12 atoms, 5 bands): from 4 s (62 irreducible k-points) to 4 s (381 irreducible k-points) on 4 vCPUs (AMD EPYC), summing to 12 s.", "Together these used 26 vCPU-minutes."]}}